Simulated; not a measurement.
{"reaction": "HfI4 + Si(NH2)(OSiH3)3 → Hf(NHSi(OSiH3)3)I3 + HI", "site": "Si(NH2)(OSiH3)3 stands for an amino group on oxide. The surface is silicon oxynitride.", "what": "Exchange. It breaks Hf–I and H–N, and makes Hf–N and H–I.", "about": "In area-selective deposition, unwanted growth often starts at a few sites or flaws of the surface that should stay bare. This is one first reaction at such a site, of a precursor, a fragment of one, an inhibitor, a co-reactant or a by-product. The second reactant is a small molecule that stands for one site of a surface, and its other groups only cap the bonds that would go on into the solid. It's free in the gas, so it lacks the solid's stiffness, crowding and neighbouring sites, and a cap that bends round and binds can set a value or a trend. Each molecule is taken as a monomer, though some dimerise, as many of Al's do. The entropies and rates are those of two free molecules, so they don't give a chance of sticking to a surface. The reaction was listed by rule, so the same pair may react faster in another way, and its molecules may never have been made. A complex may be held by a cap, and needn't be the lowest. Formulas show which atoms were joined at the start, and no multiple bonds.", "method": {"program": "PySCF 2.15.1, in Gaussian basis sets with density fitting. Elements beyond Kr have scalar-relativistic core potentials, and lighter ones no relativity.", "search": "The learned potential OrbMol-v2 searched each molecule's shapes, conformers and spins. It sought the path from random guesses with the bonds half made, and by drawing the free molecules together, and followed each saddle down on both sides. Isomers of one complex are taken to interconvert freely.", "structures": "The lowest few forms of each molecule and the lowest path's saddles were relaxed in ωB97X-D3(BJ), in def2-TZVP with def2-SVP on C and H. So were that path's intermediates, and the reactants' complex and the deepest one where the potential binds them by over 34 kJ/mol, in one whole spin. That functional also gave the harmonic vibrations (by finite differences), the dipoles, the Mayer bond orders and the Hirshfeld charges, whose free atoms are spherical, spin-restricted Hartree–Fock ones.", "energies": "Single points on those structures in def2-TZVPD, with no counterpoise correction. ωB97M-V is the main method, and each molecule has the spin that is lowest in it. Open shells are unrestricted, and so is a singlet saddle, pair's complex or molecule with a partly filled d shell, where ωB97X-D3(BJ) finds that lower. Those states were tested for stability only in that functional, from which the others start. The d⁰ molecules of Cr, Ru and Os were tested too, unless a doubt says otherwise, but are taken as open shells only where all four functionals prefer that by 8 kJ/mol or more, since exact exchange favours it. Other singlet molecules are restricted and untested. r²SCAN has no exact exchange, and usually puts barriers too low. Spin–orbit coupling is left out, but for the levels of free O, OH and halogen atoms, which are from separate first-order PBE0 runs in our DFT code.", "thermal_terms": "Ideal gases at 1 bar, of rigid rotors with unscaled harmonic vibrations, each in one conformer. The entropy of modes under about 100 cm⁻¹ is damped by Grimme's formula. All the methods share these terms.", "rates": "Transition-state theory from the free reactants over each saddle, with Eckart's tunnelling. That is in series with their meeting, as hard spheres 5 Å across, and with the products' parting, by detailed balance with such a meeting (or for a single product, with its falling apart at kT/h). They're forward rates, in the limit of high pressure, with any complex in a steady state. An error of 10 kJ/mol changes one eightfold at 300 °C. The shared entropies' error can be tenfold too, and isn't in the spread."}, "known_errors": ["Against measurements on small molecules, ωB97M-V missed three of our five marks. Its reaction enthalpies are off by 7 kJ/mol on average (8%) in 27 cases with no transition metal, which passed, and by 20 (24%) in 14 with one, which missed. Its 16 rates of abstraction are off threefold on average, which passed. Its 12 other rates are off twentyfold, and their changes between like cases by 106%, which missed. The worst are its only two of transition metals: Ti(NMe2)4 with NH3 is ten million times too slow, for no known reason, and Fe(CO)4 with H2, which changes spin, 20,000 times too fast. Its 20 activation energies are off by 7 kJ/mol (42%), which missed. In that order CCSD(T), which lacks that Ti case, is off by 6%, 16%, elevenfold, eightfold and 21%. Four more cases have no calculated rate. Nearly all the rates are of silanes and germanes, and none is of Mo, W, Ru, Rh or Ir, nor of an exchange between centres, a silylation, an addition to an oxo or a transfer of O.", "In 47 random cases with a rate, most of them small, a separate search from other random starts gave one over ten times higher in 1 (2%), by 300,000 times, and over ten times lower in 2.", "DFT refines only the potential's lowest saddle for a stage, unless that fails. ", "No site's model was checked against a measurement on a surface. So a small difference between two sites may be chance."], "molecules": {"HfI4": {"spin": "singlet", "reacting_bonds": ["Hf–I 2.64 Å, order 1.26"], "charges_e": ["Hf +0.39"], "dipole_D": 0.0, "symmetry_number": 12}, "Si(NH2)(OSiH3)3": {"spin": "singlet", "reacting_bonds": ["H–N 1.01 Å, order 0.93"], "dipole_D": 1.16, "symmetry_number": 1}, "Hf(NHSi(OSiH3)3)I3": {"spin": "singlet", "reacting_bonds": ["Hf–N 2.04 Å, order 1.07"], "charges_e": ["Hf +0.50"], "dipole_D": 3.72, "symmetry_number": 1}, "HI": {"spin": "singlet", "reacting_bonds": ["H–I 1.61 Å, order 0.99"], "dipole_D": 0.51, "symmetry_number": 1}}, "reaction_enthalpy_at_298_K_kJ_mol": {"ωB97M-V": -1.7, "PW6B95-D3(BJ)": 2.4, "PBE0-D3(BJ)": 11.5, "r²SCAN-D4": 18.8, "range": "20.5 kJ/mol, 238% of their mean size", "signs": "too near zero to tell"}, "of_which_zero_point_kJ_mol": -11.1, "reaction_entropy_at_298_K_J_mol_K": -55.4, "ωB97M-V_reaction_free_energy_at_1_bar_kJ_mol": {"100 °C": 19.0, "200 °C": 24.3, "300 °C": 29.5, "400 °C": 34.6}, "paths": [{"whole_spin": "singlet", "tries": 200, "path": "The lowest found. A lower one may exist.", "stages": [{"saddle_between": "the reactants' complex and the products' complex, by descents in DFT", "imaginary_mode_cm-1": "415i", "enthalpy_over_the_free_reactants_at_298_K_kJ_mol": {"ωB97M-V": 8.7, "PW6B95-D3(BJ)": -0.5, "PBE0-D3(BJ)": 12.1, "r²SCAN-D4": 27.2, "range": "27.7 kJ/mol, 228% of their mean size", "signs": "too near zero to tell"}, "of_which_zero_point_kJ_mol": -8.1, "entropy_at_298_K_J_mol_K": -225.9, "parting": ["Hf–I 3.14 Å, order 0.42", "H–N 1.84 Å, order 0.07"], "forming": ["Hf–N 2.13 Å, order 0.84", "H–I 1.66 Å, order 0.81"], "other_bonds_between_the_two": ["Hf–O 2.28 Å, order 0.35"], "charge_on_the_first_reactants_atoms_e": 0.06, "structure_Å": "Hf 0.00 0.00 0.00; I -0.44 2.92 -1.08; I -2.27 -0.69 -1.24; I 0.60 -2.26 1.31; I 1.94 -0.09 -1.92; N -0.91 1.07 1.60; H -1.08 2.43 0.37; H -1.80 0.84 2.01; Si 0.44 1.60 2.46; O 0.80 0.85 3.83; Si 1.72 -0.34 4.51; H 2.28 0.20 5.77; H 2.82 -0.69 3.58; H 0.87 -1.52 4.79; O 1.52 1.17 1.23; Si 3.19 1.33 1.11; H 3.59 1.97 2.39; H 3.79 -0.01 0.99; H 3.51 2.21 -0.02; O 0.55 3.19 2.70; Si 1.15 4.62 2.15; H 0.05 5.41 1.56; H 1.74 5.35 3.30; H 2.19 4.36 1.13"}], "lowest_complexes_found": [{"what": "the reactants' complex", "enthalpy_over_the_free_reactants_at_298_K_kJ_mol": {"ωB97M-V": -128.3, "PW6B95-D3(BJ)": -135.4, "PBE0-D3(BJ)": -119.5, "r²SCAN-D4": -96.9, "range": "38.5 kJ/mol, 32% of their mean size", "signs": "agree"}, "entropy_at_298_K_J_mol_K": -238.9, "parting": ["Hf–I 2.76 Å, order 1.05", "H–N 1.01 Å, order 0.89"], "forming": ["Hf–N 2.38 Å, order 0.48", "H–I 3.02 Å, order 0.00"], "other_bonds_between_the_two": ["Hf–O 2.33 Å, order 0.29"], "charge_on_the_first_reactants_atoms_e": -0.21}]}], "rates": {"°C": [100, 200, 300, 400], "log10_rate_constant_cm3_per_molecule_and_s": {"ωB97M-V": [-19.4, -18.9, -18.6, -18.3], "PW6B95-D3(BJ)": [-18.1, -17.9, -17.8, -17.6], "PBE0-D3(BJ)": [-19.9, -19.3, -18.9, -18.6], "r²SCAN-D4": [-22.0, -21.0, -20.3, -19.8], "range": [3.9, 3.1, 2.5, 2.2]}, "ωB97M-V_log10_chance_per_collision": [-9.6, -9.3, -9.0, -8.7], "ωB97M-V_limited_at_300_°C_by": "a saddle", "ωB97M-V_tunnelling_factor_at_the_highest_saddle": [1.1, 1.1, 1.1, 1.0]}, "doubts": ["Some of these results are doubtful; see the notes after them."], "notes_on_the_results": {"doubts": ["The pair has a bound form at -128 kJ/mol in ωB97M-V, far under both the free reactants and the products. Unless only a cap holds that, the molecule may stay on the site instead, or react in another way.", "In the product the new group has bent back and binds the metal again (Hf–O 2.31 Å, order 0.30), which lowers its enthalpy and entropy. A surface may not allow that, unless it's by a neighbouring group of the site itself.", "The highest saddle is also held by another of the model's groups (Hf–O 2.28 Å, order 0.35). Unless that is a neighbouring group of the site itself, a surface may not offer it, so the saddle may lie too low."]}, "run_times": ["search over shapes, conformers and spins, with the learned potential OrbMol-v2, 4 runs (2 to 22 atoms): 7 to 65 s each on 4 vCPUs (AMD EPYC, Intel Xeon).", "ωB97X-D3(BJ) relaxations and vibrations, and single points in four functionals, in PySCF (5 atoms): 308 s on 8 vCPUs (AMD EPYC).", "ωB97X-D3(BJ) relaxations and vibrations, and single points in four functionals, in PySCF (19 atoms): 1,183 s on 16 vCPUs (AMD EPYC).", "ωB97X-D3(BJ) relaxations and vibrations, and single points in four functionals, in PySCF (22 atoms): 5,408 s on 32 vCPUs (AMD EPYC).", "ωB97X-D3(BJ) relaxations and vibrations, and single points in four functionals, in PySCF (2 atoms): 11 s on 4 vCPUs (AMD EPYC).", "search for a reaction's path, with the learned potential OrbMol-v2, 2 runs (24 atoms): 896 to 923 s each on 16 vCPUs (AMD EPYC).", "ωB97X-D3(BJ) saddle search and vibrations, and single points in four functionals, in PySCF (24 atoms): 16,291 s on 32 vCPUs (AMD EPYC).", "ωB97X-D3(BJ) relaxation of a complex, its vibrations, and single points in four functionals, in PySCF (24 atoms): 5,997 s on 32 vCPUs (AMD EPYC)."]}